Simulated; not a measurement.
{"property": "how strain changes a point defect's energies", "host": "wurtzite AlN", "formula": "AlN", "defect": "Ni on a site of Al", "symbol": "Ni_Al", "method": "Plane-wave PAW DFT, in a supercell of 300 sites with one k-point at Γ, Gaussian smearing of 0.01 eV and no symmetry, at 0 K and without vibrations, dispersion or spin–orbit coupling. Each charge starts from its own lowest site, structure and spin, which a search of many sites, rebonded shapes and random moves had found in r²SCAN and HSE06, without strain. HSE06 relaxed the atoms to 0.005 eV/Å without strain, and to 0.01 at each strain of the series. DD-r²SCAN and r²SCAN each moved the atoms again, without strain. Each method has its own lattice and elastic constants, and its cutoff's middle is 510 eV in HSE06, 570 eV in DD-r²SCAN and 570 eV in r²SCAN. DD-r²SCAN is a dielectric-dependent global hybrid on r²SCAN, whose 23.6% of exact exchange is the inverse of r²SCAN's optical permittivity. G₀W₀ gives only the slope of the host's gap, on r²SCAN's orbitals and lattice and among 6×6×2 k-points, and warned that its gap or screening isn't converged. Each relaxed cell was searched for lower electronic states, with an open shell's net spin held. A strained one starts from the unstrained structure and magnetic order, so another form may come lower under strain. Dipoles come from the stress less the perfect supercell's, averaged over the defect's own symmetry. Charged formation energies have Kumagai and Oba's correction, with r²SCAN's static permittivity and its slope in the strain. Their dipoles take the band edge's own slope, in place of the program's estimated offset.", "known_error": "Against measurements, and as a share of their mean size, HSE06 missed the volumes of 12 dopants in Si, Ge, GaAs and diamond by 20% on average, the pressure shifts of 16 levels in Si, Ge, GaAs and InP by 19%, and the traceless dipoles of 6 defects in Si and diamond by 26%, with every clear sign right. Most of those levels' shifts are largely the band's own. No other host was checked, and so no oxide or nitride.", "definitions": "Strain and stress are positive in tension. The conventional cell's a lies along x and its b in the plane of x and y, and tensors are listed as xx, yy, zz, yz, xz and xy. The elastic dipole is minus the formation energy's slope in the strain, with the atoms' chemical potentials fixed. The relaxation volume is that energy's slope in the pressure, where 1 Å³ is 6.24 meV/GPa. It's the crystal's change of volume at a fixed number of sites. An atom's listed neighbours are only its nearest, and may leave out bonds that are over about a tenth longer. A charged defect's values depend on where its electrons go, and have the Fermi level tied to the valence band's top unless they name the conduction band. Where a strain splits either edge, dipoles and slopes take its mean, while the series takes the highest valence state and the lowest conduction one. Under biaxial strain the crystal is a film on the named plane with a free face, and under uniaxial stress a bar along the named direction with free sides, both by linear elasticity. Planes or directions that are alike in HSE06 are listed apart where another method tells them apart. They may be alike only by chance. Otherwise that method's state has less symmetry, or a slight distortion was averaged away in HSE06, and then which of them is singled out is arbitrary. Slopes are for the printed orientation under each equivalent plane or direction. The series takes at each sign the one that lowers the energy most, as if the defect could turn. Each charge is oriented and turned by itself, so the difference of two charges' printed slopes needn't be a level's. The values hold only for the printed form and its copies under the host's symmetry. Any form on an unlike site or along an unlike bond (basal instead of along c, or the reverse) wasn't strained, though it can lie close in energy and have slopes of the other sign.", "notes": ["By the search it can also take the charge +1, at which it wasn't strained."], "host_crystal": {"space_group": "P6_3mc", "a_b_c_Å": {"HSE06": [3.105, 3.105, 4.968], "DD-r²SCAN": [3.094, 3.094, 4.951], "r²SCAN": [3.107, 3.107, 4.979]}, "volume_per_atom_Å3": {"HSE06": 10.37, "DD-r²SCAN": 10.26, "r²SCAN": 10.41}, "bulk_modulus_GPa": {"HSE06": 212, "DD-r²SCAN": 220, "r²SCAN": 210}, "elastic_constants_in_HSE06_GPa": {"C11": 406, "C12": 140, "C13": 110, "C33": 381, "C44": 123, "C66": 133}, "band_gap_eV": {"HSE06": 5.62, "DD-r²SCAN": 6.79, "r²SCAN": 4.91}, "gap_under_pressure_meV_per_GPa": {"HSE06": 43.7, "DD-r²SCAN": 43.8, "r²SCAN": 42.1, "G₀W₀": 47.5}, "dipole_to_add_per_unit_charge_for_the_conduction_band_in_HSE06_eV": [12.2, 12.2, 4.4, 0.0, 0.0, 0.0]}, "states": [{"charge": 0, "net_spin_μB": 3, "structure_in_HSE06": {"point_group_within_0.04_Å": "3m", "in_words": "One Ni has 4 N at 1.93 to 1.94 Å, and lies on a site of Al, which in the perfect crystal has 4 neighbours at a mean 1.89 Å. The largest moments, in μB, are 1.97 on Ni, 0.19 on N, 0.19 on N and 0.19 on N.", "nearest_atoms_Å": ["Ni 0.00 0.00 0.00", "N 1.59 -0.92 -0.60", "N -1.59 -0.92 -0.60", "N 0.00 1.83 -0.60", "N 0.00 0.00 1.94"]}, "Bader_charges_and_volumes_in_HSE06": "Ni +1.26 e and 9.3 Å³; the perfect host's Al +2.48 e and 3.7 Å³; the perfect host's N -2.48 e and 17.0 Å³", "elastic_dipole_eV": {"HSE06": [1.7, 1.7, 2.0, 0.0, 0.0, 0.0], "DD-r²SCAN": [1.7, 1.7, 2.1, 0.0, 0.0, 0.0], "r²SCAN": [1.6, 1.6, 2.2, 0.0, 0.0, 0.0]}, "relaxation_volume_Å3": {"HSE06": 1.4, "DD-r²SCAN": 1.3, "r²SCAN": 1.4}, "slopes_of_the_formation_energy": {"meV_per_%_of_biaxial_strain": {"(0 0 1)": {"HSE06": -21, "DD-r²SCAN": -23, "r²SCAN": -21}}, "meV_per_%_of_strain_under_uniaxial_stress": {"[1 0 0], [1 1 0], [0 1 0]": {"HSE06": -8, "DD-r²SCAN": -8, "r²SCAN": -7}}}}, {"charge": -1, "net_spin_μB": 2, "structure_in_HSE06": {"point_group_within_0.04_Å": "m", "in_words": "One Ni has 4 N at 2.01 to 2.03 Å, and lies on a site of Al, which in the perfect crystal has 4 neighbours at a mean 1.89 Å. The largest moments, in μB, are 1.68 on Ni.", "nearest_atoms_Å": ["Ni 0.00 0.00 0.00", "N 0.00 1.92 -0.61", "N 1.64 -0.99 -0.59", "N -1.64 -0.99 -0.59", "N 0.00 -0.03 2.03"]}, "Bader_charges_and_volumes_in_HSE06": "Ni +1.07 e and 10.3 Å³", "elastic_dipole_eV": {"HSE06": [8.2, 10.3, -1.8, -0.1, 0.0, 0.0], "DD-r²SCAN": [8.9, 10.7, -1.5, -0.2, 0.0, 0.0], "r²SCAN": [7.5, 9.8, -2.4, -0.2, 0.0, 0.0]}, "relaxation_volume_Å3": {"HSE06": 3.9, "DD-r²SCAN": 4.0, "r²SCAN": 3.4}, "relaxation_volume_with_the_Fermi_level_at_the_conduction_band_Å3": {"HSE06": -3.1, "DD-r²SCAN": -3.0, "r²SCAN": -3.3}, "slopes_of_the_formation_energy": {"meV_per_%_of_biaxial_strain": {"(0 0 1)": {"HSE06": -196, "DD-r²SCAN": -205, "r²SCAN": -186}}, "meV_per_%_of_strain_under_uniaxial_stress": {"[1 0 0]": {"HSE06": -56, "DD-r²SCAN": -61, "r²SCAN": -51}, "[1 1 0], [0 1 0]": {"HSE06": -76, "DD-r²SCAN": -79, "r²SCAN": -74}}}}, {"charge": -2, "net_spin_μB": 1, "structure_in_HSE06": {"point_group_within_0.04_Å": "3m", "in_words": "One Ni has 4 N at 2.06 to 2.10 Å, and lies on a site of Al, which in the perfect crystal has 4 neighbours at a mean 1.89 Å. The largest moments, in μB, are 0.95 on Ni.", "nearest_atoms_Å": ["Ni 0.00 0.00 0.00", "N 0.00 0.00 2.06", "N 1.70 -0.98 -0.73", "N -1.70 -0.98 -0.73", "N 0.00 1.97 -0.73"]}, "Bader_charges_and_volumes_in_HSE06": "Ni +0.56 e and 12.2 Å³", "elastic_dipole_eV": {"HSE06": [15.1, 15.1, -4.2, 0.0, 0.0, 0.0], "DD-r²SCAN": [15.7, 15.7, -4.1, 0.0, 0.0, 0.0], "r²SCAN": [15.1, 13.6, -4.6, -0.5, 0.0, 0.0]}, "relaxation_volume_Å3": {"HSE06": 5.9, "DD-r²SCAN": 6.0, "r²SCAN": 5.5}, "relaxation_volume_with_the_Fermi_level_at_the_conduction_band_Å3": {"HSE06": -8.1, "DD-r²SCAN": -8.1, "r²SCAN": -8.0}, "slopes_of_the_formation_energy": {"meV_per_%_of_biaxial_strain": {"(0 0 1)": {"HSE06": -326, "DD-r²SCAN": -336, "r²SCAN": -313}}, "meV_per_%_of_strain_under_uniaxial_stress": {"[1 0 0]": {"HSE06": -116, "DD-r²SCAN": -120, "r²SCAN": -121}, "[1 1 0], [0 1 0]": {"HSE06": -116, "DD-r²SCAN": -120, "r²SCAN": -107}}}}], "levels": [{"transition": "(0/-1)", "above_the_valence_band_eV": {"HSE06": 2.23, "DD-r²SCAN": 2.57, "r²SCAN": 2.03}, "growth_of_its_distance_from_the_valence_band_meV_per_GPa": {"HSE06": 16, "DD-r²SCAN": 17, "r²SCAN": 12}, "growth_of_its_distance_from_the_conduction_band_meV_per_GPa": {"HSE06": 28, "DD-r²SCAN": 27, "r²SCAN": 30}}, {"transition": "(-1/-2)", "above_the_valence_band_eV": {"HSE06": 4.77, "DD-r²SCAN": 5.68, "r²SCAN": 4.18}, "growth_of_its_distance_from_the_valence_band_meV_per_GPa": {"HSE06": 13, "DD-r²SCAN": 12, "r²SCAN": 13}, "growth_of_its_distance_from_the_conduction_band_meV_per_GPa": {"HSE06": 31, "DD-r²SCAN": 32, "r²SCAN": 29}}], "agreement_of_the_methods": "Each of the defect's volumes and slopes has 3 methods. Of the 17 that aren't close to zero, they agree on every sign, and their range is a median 9% of the largest size. They agree on the order of the charges' volumes.", "series_in_HSE06": {"hydrostatic_pressure": {"volume_change_%": [-1.5, 0.0, 1.5], "pressure_GPa": [3.27, 0.0, -3.08], "band_gap_eV": [5.761, 5.623, 5.485], "charge_0": {"change_in_formation_energy_meV": [27, 0, -27], "mean_distance_from_Ni_to_its_4_nearest_N_Å": [1.922, 1.932, 1.941]}, "charge_-1": {"change_in_formation_energy_meV": [75, 0, -76], "mean_distance_from_Ni_to_its_4_nearest_N_Å": [2.002, 2.014, 2.025]}, "charge_-2": {"change_in_formation_energy_meV": [113, 0, -116], "mean_distance_from_Ni_to_its_4_nearest_N_Å": [2.075, 2.089, 2.103]}, "(0/-1)_above_the_valence_band_eV": [2.277, 2.229, 2.18], "(-1/-2)_above_the_valence_band_eV": [4.81, 4.772, 4.732]}, "biaxial_strain_on_(0 0 1)": {"strain_%": [-2.0, -1.0, 0.0, 1.0, 2.0], "stress_GPa": [-10.51, -5.05, 0.0, 4.65, 8.92], "volume_change_per_unit_strain": 1.42, "band_gap_eV": [6.014, 5.84, 5.623, 5.405, 5.189], "rise_of_the_valence_top_beyond_its_mean_slope_meV": [28, -2, 0, -4, -15], "charge_0": {"change_in_formation_energy_meV": [34, 19, 0, -23, -50], "mean_distance_from_Ni_to_its_4_nearest_N_Å": [1.912, 1.922, 1.932, 1.942, 1.953]}, "charge_-1": {"change_in_formation_energy_meV": [347, 194, 0, -194, -386], "mean_distance_from_Ni_to_its_4_nearest_N_Å": [1.99, 2.001, 2.014, 2.027, 2.04]}, "charge_-2": {"change_in_formation_energy_meV": [559, 321, 0, -326, -653], "mean_distance_from_Ni_to_its_4_nearest_N_Å": [2.058, 2.073, 2.089, 2.105, 2.122]}, "(0/-1)_above_the_valence_band_eV": [2.543, 2.404, 2.229, 2.059, 1.894], "(-1/-2)_above_the_valence_band_eV": [4.984, 4.899, 4.772, 4.641, 4.505]}, "uniaxial_stress_along_[1 0 0]_unless_another_is_named": {"strain_%": [-1.0, 0.0, 1.0], "stress_GPa": [-3.53, 0.0, 3.35], "volume_change_per_unit_strain": 0.51, "band_gap_eV": [5.698, 5.623, 5.544], "charge_0": {"change_in_formation_energy_meV": [6, 0, -9], "mean_distance_from_Ni_to_its_4_nearest_N_Å": [1.928, 1.932, 1.935]}, "charge_-1": {"direction": ["[1 0 0]", null, "[1 1 0]"], "change_in_formation_energy_meV": [54, 0, -85], "mean_distance_from_Ni_to_its_4_nearest_N_Å": [2.009, 2.014, 2.018]}, "charge_-2": {"change_in_formation_energy_meV": [109, 0, -126], "mean_distance_from_Ni_to_its_4_nearest_N_Å": [2.084, 2.089, 2.1]}, "(0/-1)_above_the_valence_band_eV": [2.277, 2.229, 2.153], "(-1/-2)_above_the_valence_band_eV": [4.827, 4.772, 4.732]}}, "run_times": ["HSE06 relaxation and search for lower states of the perfect supercell, in the DFT code (300 atoms): 30 s on one H100.", "HSE06 relaxation and search for lower states, in the DFT code, 3 runs (300 atoms): 32 to 80 s each on one H200.", "HSE06 relaxations and searches for lower states under strain of the perfect supercell, in the DFT code, 4 runs (300 atoms): 50 to 97 s each on one H200.", "HSE06 relaxations and searches for lower states under strain, in the DFT code, 3 runs (300 atoms): 207 to 530 s each on one H200.", "DD-r²SCAN relaxation and search for lower states of the perfect supercell, in the DFT code (300 atoms): 43 s on one H200.", "DD-r²SCAN relaxation and search for lower states, in the DFT code, 3 runs (300 atoms): 47 to 116 s each on one H200.", "r²SCAN relaxation and search for lower states of the perfect supercell, in the DFT code (300 atoms): 66 s on 16 vCPUs (AMD EPYC).", "r²SCAN relaxation and search for lower states, in the DFT code, 3 runs (300 atoms): 112 to 533 s each on 16 vCPUs (AMD EPYC, Intel Xeon)."]}